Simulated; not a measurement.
{"material": "P6₃/mmc WS₂(0001) on P-4m2 AlGaAs₂(112) [zincblende (110)]", "family": "junctions of semiconductors and insulators", "design": {"substrate": "AlGaAs2", "film": "WS2", "fit": 1}, "method": "One abrupt interface between two stoichiometric slabs in vacuum, at 0 K, with the film strained to the substrate. Indices are on the axes of each space group's standard setting. Each crystal was relaxed beforehand in r²SCAN+rVV10 in VASP. The learned potential PET-MAD ranked its faces and endings, and with D3 chose the arrangement, and but for magnetic metals and some other magnets set the film's thinning and inner displacements and each slab's far face, which DFT holds as they are. r²SCAN+rVV10 in our DFT code (PAW, 480 eV, dipole correction) relaxed up to 6 Å on each side of the interface, and the same atoms of each slab alone, for up to three pairs of endings. The values are those of the pair with the highest work of separation less the cost of its two cuts, which is the potential's less what the bare slabs gain in DFT. Band edges are those of the unstrained bulk crystals in HSE06, plus any spin–orbit shift from r²SCAN in VASP, lined up by the atoms' potentials in each slab's middle, and followed to the interface along any field there.", "check_against_measurements": {"summary": "The valence offsets were compared with published measurements on 103 pairs, whatever face was measured, and the conduction offsets on 40, many of them derived from measured gaps. They were 0.91 and 0.93 eV off (root mean square). Half of the valence offsets were within 0.38 eV, but 19 missed by over 1 eV, and the worst by 3.9 eV. Sorted afterwards, those with a face that is said to be made neutral by a partly filled plane, or with a warning of a field, did no better than predicting no change, and those with a gap of over 6 eV were about 1.2 eV off. The work and the dipole are unchecked. About a fifth of the library was added after this comparison: most of its magnets, ordered alloys and semimetals, every crystal of over 24 atoms, and those with Pr, Nd or a noble gas.", "properties": {"valence offset": {"bar": "missed, with a mean error in a change of 0.92 eV, against a bar of 0.35 and 1.76 for predicting no change", "least_change_taken_as_resolved": "0.95 eV"}, "conduction offset": {"bar": "missed, with a mean error in a change of 0.70 eV, against a bar of 0.35 and 1.42 for predicting no change", "least_change_taken_as_resolved": "0.95 eV"}}}, "warnings": ["AlGaAs₂ is a small ordered cell, which stands for a crystal whose mixed atoms are usually disordered. Its gap and band edges may differ from a random one's by a few tenths of an eV.", "Nothing tests how far the two crystals would react in time, or whether this interface could be grown. Other faces, endings or oxygen contents can give very different values."], "caution": "Some of these results are doubtful; see the notes after them.", "substrate": {"formula": "AlGaAs2", "space_group": "P-4m2", "lattice_lengths_A": [3.996, 3.996, 5.672], "face": "(112)", "cells_in_the_ending": 1, "outer_planes_before_relaxing": "AlGaAs₂, AlGaAs₂ at 2.0 Å", "on_the_relaxed_bare_face": "each element's outermost atom lies at a depth of 0.0 Å for As, 0.7 Å for Ga and 0.7 Å for Al", "hse06_gap_eV": 1.75, "r2scan_rvv10_gap_without_spin_orbit_coupling_eV": 1.46, "spin_orbit_coupling_included": true, "bare_ionisation_energy_eV": 5.47, "bare_electron_affinity_eV": 3.72}, "film": {"formula": "WS2", "space_group": "P6_3/mmc", "lattice_lengths_A": [3.167, 3.167, 12.419], "face": "(0001)", "cells_in_the_ending": 1, "outer_planes_before_relaxing": "S, W at 1.6 Å", "on_the_relaxed_bare_face": "each element's outermost atom lies at a depth of 0.0 Å for S and 1.5 Å for W", "note": "The lattice lengths are the unstrained crystal's, and the bare levels the strained film's.", "hse06_gap_eV": 1.5, "r2scan_rvv10_gap_without_spin_orbit_coupling_eV": 1.11, "spin_orbit_coupling_included": true, "bare_ionisation_energy_eV": 5.56, "bare_electron_affinity_eV": 4.06}, "fit": "10 cells of WS₂(0001) on 2 of AlGaAs₂(112), with [1-100] along [1-10], in 90.5 Å² and 208 atoms; the film is strained by +3.0% and +1.1% in the plane and −0.5% along its normal", "values": {"valence_offset_eV": -0.06, "conduction_offset_eV": -0.3, "work_of_separation_J_per_m2": 0.25, "shortest_distance_across_A": 3.41, "interface_dipole_eV": 0.04, "alignment": "between types I and II, as the two valence edges are nearly level"}, "standard_errors": {}, "definitions": {"valence_offset_eV": "The film's valence edge less the substrate's.", "conduction_offset_eV": "The film's conduction edge less the substrate's.", "work_of_separation_J_per_m2": "The energy to part the interface into two relaxed slabs, with the film still strained.", "shortest_distance_across_A": "The shortest distance between an atom of the substrate and one of the film.", "interface_dipole_eV": "How far joining raises the film's levels against the substrate's, from where a common vacuum level puts them."}, "search": ["the learned potential PET-MAD, with D3's dispersion, relaxed 32 placings, and has a work of separation of 0.25 J/m² for this one", "AlGaAs₂ ends, before relaxing and in one cell of its face, in AlGaAs₂, AlGaAs₂ at 2.0 Å", "WS₂ ends, before relaxing and in one cell of its face, in S, W at 1.6 Å", "AlGaAs₂'s indices are on its ordered cell's axes, and its (112) is the (110) face of its parent zincblende"], "other_endings": [], "bonding": "shortest distance across 3.41 Å (S–As, the film's atom first); contacts within 1.17 times their covalent radii and 0.7 Å of both atoms' shortest: none", "structure": {"cell_A": [[5.651, 0.0, 0.0], [0.0, 16.013, 0.0], [0.0, 0.0, 60.48]], "symbols": "As Ga Al As As Ga Al As As Ga Al As As Ga Al As As Ga Al As As Ga Al As As Ga Al As As Ga Al As As Ga Al As As Ga Al As As Ga Al As As Ga Al As As Ga Al As As Ga Al As As Ga Al As As Ga Al As As Ga Al As As Ga Al As As Ga Al As As Ga Al As As Ga Al As As Ga Al As S W S S W S S W S S W S S W S S W S S W S S W S S W S S W S S W S S W S S W S S W S S W S S W S S W S S W S S W S S W S S W S S W S S W S S W S S W S S W S S W S S W S S W S S W S S W S S W S S W S S W S S W S S W S S W S S W S S W S S W S", "substrate_atoms": 88, "positions_from_the_learned_potential_A": [[4.04, 1.96, 7.71], [5.23, 3.95, 8.4], [5.23, 7.97, 8.39], [4.07, 5.96, 7.72], [1.42, 7.96, 9.96], [2.84, 1.95, 9.87], [2.84, 5.96, 9.85], [1.42, 3.96, 9.97], [4.21, 5.95, 11.92], [5.63, 7.95, 11.96], [5.64, 3.96, 11.97], [4.22, 1.96, 11.94], [1.41, 3.95, 13.94], [2.83, 5.95, 13.95], [2.83, 1.95, 13.95], [1.41, 7.96, 13.95], [4.24, 1.96, 15.95], [0.0, 3.96, 15.95], [0.0, 7.96, 15.95], [4.24, 5.96, 15.95], [1.41, 7.97, 17.95], [2.83, 1.96, 17.95], [2.83, 5.97, 17.95], [1.41, 3.97, 17.95], [4.24, 5.97, 19.95], [0.0, 7.98, 19.95], [0.0, 3.97, 19.95], [4.24, 1.97, 19.95], [1.41, 3.98, 21.95], [2.83, 5.98, 21.95], [2.83, 1.98, 21.95], [1.41, 7.99, 21.96], [4.22, 1.97, 23.96], [5.63, 3.98, 23.94], [5.64, 7.98, 23.93], [4.21, 5.99, 23.97], [1.42, 7.98, 25.93], [2.84, 1.98, 26.03], [2.83, 5.97, 26.03], [1.41, 3.97, 25.95], [4.05, 5.98, 28.15], [5.24, 16.0, 27.52], [5.24, 3.97, 27.53], [4.03, 1.97, 28.19], [4.04, 9.97, 7.71], [5.23, 11.96, 8.4], [5.23, 15.98, 8.39], [4.07, 13.96, 7.72], [1.42, 15.96, 9.96], [2.84, 9.96, 9.87], [2.84, 13.97, 9.85], [1.42, 11.97, 9.97], [4.21, 13.96, 11.92], [5.63, 15.96, 11.96], [5.64, 11.97, 11.97], [4.22, 9.97, 11.94], [1.41, 11.96, 13.94], [2.83, 13.96, 13.95], [2.83, 9.96, 13.95], [1.41, 15.96, 13.95], [4.24, 9.96, 15.95], [0.0, 11.97, 15.95], [0.0, 15.97, 15.95], [4.24, 13.97, 15.95], [1.41, 15.97, 17.95], [2.83, 9.97, 17.95], [2.83, 13.97, 17.95], [1.41, 11.98, 17.95], [4.24, 13.98, 19.95], [5.65, 15.98, 19.95], [0.0, 11.98, 19.95], [4.24, 9.98, 19.95], [1.41, 11.99, 21.95], [2.83, 13.99, 21.95], [2.83, 9.99, 21.95], [1.41, 15.99, 21.96], [4.22, 9.98, 23.96], [5.63, 11.99, 23.95], [5.64, 15.98, 23.93], [4.21, 13.99, 23.98], [1.42, 15.98, 25.93], [2.84, 9.99, 26.02], [2.83, 13.98, 26.04], [1.41, 11.98, 25.96], [4.06, 14.0, 28.16], [5.24, 7.98, 27.51], [5.25, 11.98, 27.57], [4.04, 9.96, 28.17], [0.55, 10.23, 52.77], [1.5, 8.63, 51.22], [0.55, 10.23, 49.68], [1.5, 8.63, 46.62], [0.55, 10.23, 45.08], [1.5, 8.63, 43.53], [0.54, 10.23, 40.44], [1.49, 8.63, 38.89], [0.54, 10.23, 37.35], [5.28, 8.62, 34.35], [4.34, 10.22, 32.8], [5.29, 8.61, 31.27], [0.55, 13.43, 52.77], [1.5, 11.83, 51.22], [0.55, 13.44, 49.68], [1.5, 11.83, 46.62], [0.55, 13.43, 45.08], [1.5, 11.83, 43.53], [0.54, 13.43, 40.44], [1.49, 11.83, 38.89], [0.54, 13.43, 37.35], [5.28, 11.82, 34.35], [4.34, 13.42, 32.8], [5.29, 11.82, 31.26], [3.38, 11.83, 52.77], [4.32, 10.23, 51.22], [3.38, 11.83, 49.68], [4.32, 10.23, 46.62], [3.38, 11.83, 45.08], [4.32, 10.23, 43.53], [3.37, 11.83, 40.44], [4.32, 10.23, 38.89], [3.37, 11.83, 37.35], [2.46, 10.22, 34.36], [1.51, 11.82, 32.82], [2.45, 10.22, 31.27], [0.55, 0.62, 52.77], [1.5, 15.04, 51.22], [0.55, 0.62, 49.68], [1.5, 15.04, 46.62], [0.55, 0.62, 45.08], [1.5, 15.04, 43.53], [0.54, 0.62, 40.44], [1.49, 15.03, 38.89], [0.54, 0.62, 37.35], [5.29, 15.02, 34.36], [4.34, 0.61, 32.81], [5.3, 15.03, 31.27], [3.38, 15.04, 52.77], [4.32, 13.43, 51.22], [3.38, 15.04, 49.68], [4.32, 13.43, 46.62], [3.38, 15.04, 45.08], [4.32, 13.44, 43.53], [3.37, 15.03, 40.44], [4.32, 13.43, 38.89], [3.37, 15.03, 37.35], [2.46, 13.42, 34.36], [1.52, 15.03, 32.82], [2.45, 13.42, 31.27], [0.55, 3.83, 52.77], [1.5, 2.22, 51.22], [0.55, 3.83, 49.68], [1.5, 2.23, 46.62], [0.55, 3.83, 45.08], [1.5, 2.23, 43.53], [0.54, 3.82, 40.44], [1.49, 2.22, 38.89], [0.54, 3.82, 37.35], [5.29, 2.21, 34.36], [4.35, 3.82, 32.82], [5.3, 2.22, 31.28], [3.38, 2.22, 52.77], [4.32, 0.62, 51.22], [3.38, 2.23, 49.68], [4.32, 0.62, 46.62], [3.38, 2.23, 45.08], [4.32, 0.62, 43.53], [3.37, 2.22, 40.44], [4.32, 0.62, 38.89], [3.37, 2.22, 37.35], [2.47, 0.61, 34.36], [1.53, 2.21, 32.82], [2.47, 0.61, 31.27], [0.55, 7.03, 52.77], [1.5, 5.43, 51.22], [0.55, 7.03, 49.68], [1.5, 5.43, 46.62], [0.55, 7.03, 45.08], [1.5, 5.43, 43.53], [0.54, 7.03, 40.44], [1.49, 5.43, 38.89], [0.54, 7.03, 37.35], [5.29, 5.42, 34.36], [4.34, 7.02, 32.81], [5.3, 5.41, 31.28], [3.38, 5.43, 52.77], [4.32, 3.83, 51.22], [3.38, 5.43, 49.68], [4.32, 3.83, 46.62], [3.38, 5.43, 45.08], [4.32, 3.83, 43.53], [3.37, 5.43, 40.44], [4.32, 3.82, 38.89], [3.37, 5.43, 37.35], [2.47, 3.82, 34.36], [1.53, 5.42, 32.82], [2.47, 3.82, 31.26], [3.38, 8.63, 52.77], [4.32, 7.03, 51.22], [3.38, 8.63, 49.68], [4.32, 7.03, 46.62], [3.38, 8.63, 45.08], [4.32, 7.03, 43.53], [3.37, 8.63, 40.44], [4.32, 7.03, 38.89], [3.37, 8.63, 37.35], [2.46, 7.02, 34.36], [1.52, 8.62, 32.82], [2.46, 7.02, 31.27]], "relaxed_positions_A": [[4.04, 1.96, 7.71], [5.23, 3.95, 8.4], [5.23, 7.97, 8.39], [4.07, 5.96, 7.72], [1.42, 7.96, 9.96], [2.84, 1.95, 9.87], [2.84, 5.96, 9.85], [1.42, 3.96, 9.97], [4.21, 5.95, 11.92], [5.63, 7.95, 11.96], [5.64, 3.96, 11.97], [4.22, 1.96, 11.94], [1.41, 3.95, 13.94], [2.83, 5.95, 13.95], [2.83, 1.95, 13.95], [1.41, 7.96, 13.95], [4.24, 1.96, 15.95], [0.0, 3.96, 15.95], [0.0, 7.96, 15.95], [4.24, 5.96, 15.95], [1.41, 7.97, 17.95], [2.83, 1.96, 17.95], [2.83, 5.97, 17.95], [1.41, 3.97, 17.95], [4.24, 5.97, 19.95], [0.0, 7.98, 19.95], [0.0, 3.97, 19.95], [4.24, 1.97, 19.95], [1.41, 3.98, 21.95], [2.83, 5.98, 21.95], [2.83, 1.98, 21.95], [1.41, 7.99, 21.96], [4.22, 1.97, 23.96], [5.64, 3.98, 23.93], [5.64, 7.98, 23.93], [4.21, 5.98, 23.97], [1.42, 7.98, 25.93], [2.84, 1.98, 26.01], [2.84, 5.98, 26.03], [1.42, 3.98, 25.94], [4.06, 5.98, 28.15], [5.24, 16.0, 27.52], [5.24, 3.97, 27.51], [4.03, 1.97, 28.17], [4.04, 9.97, 7.71], [5.23, 11.96, 8.4], [5.23, 15.98, 8.39], [4.07, 13.96, 7.72], [1.42, 15.96, 9.96], [2.84, 9.96, 9.87], [2.84, 13.97, 9.85], [1.42, 11.97, 9.97], [4.21, 13.96, 11.92], [5.63, 15.96, 11.96], [5.64, 11.97, 11.97], [4.22, 9.97, 11.94], [1.41, 11.96, 13.94], [2.83, 13.96, 13.95], [2.83, 9.96, 13.95], [1.41, 15.96, 13.95], [4.24, 9.96, 15.95], [0.0, 11.97, 15.95], [0.0, 15.97, 15.95], [4.24, 13.97, 15.95], [1.41, 15.97, 17.95], [2.83, 9.97, 17.95], [2.83, 13.97, 17.95], [1.41, 11.98, 17.95], [4.24, 13.98, 19.95], [5.65, 15.98, 19.95], [0.0, 11.98, 19.95], [4.24, 9.98, 19.95], [1.41, 11.99, 21.95], [2.83, 13.99, 21.95], [2.83, 9.99, 21.95], [1.41, 15.99, 21.96], [4.22, 9.98, 23.96], [5.64, 11.99, 23.94], [5.64, 15.98, 23.93], [4.21, 13.99, 23.97], [1.42, 15.99, 25.93], [2.84, 9.99, 26.02], [2.84, 13.98, 26.03], [1.42, 11.98, 25.95], [4.07, 13.99, 28.16], [5.25, 7.98, 27.51], [5.24, 11.98, 27.52], [4.05, 9.97, 28.16], [0.63, 10.23, 52.95], [1.57, 8.62, 51.41], [0.63, 10.23, 49.86], [1.57, 8.62, 46.81], [0.62, 10.23, 45.26], [1.57, 8.63, 43.72], [0.62, 10.22, 40.62], [1.56, 8.62, 39.08], [0.62, 10.22, 37.54], [5.29, 8.62, 34.38], [4.35, 10.22, 32.83], [5.3, 8.61, 31.3], [0.63, 13.43, 52.95], [1.57, 11.83, 51.41], [0.63, 13.43, 49.86], [1.57, 11.83, 46.81], [0.62, 13.43, 45.26], [1.57, 11.83, 43.72], [0.62, 13.43, 40.62], [1.56, 11.83, 39.08], [0.62, 13.43, 37.54], [5.29, 11.82, 34.38], [4.35, 13.43, 32.84], [5.3, 11.83, 31.29], [3.45, 11.83, 52.95], [4.4, 10.23, 51.41], [3.45, 11.83, 49.86], [4.4, 10.23, 46.81], [3.45, 11.83, 45.26], [4.4, 10.23, 43.72], [3.44, 11.83, 40.62], [4.39, 10.22, 39.08], [3.44, 11.82, 37.54], [2.48, 10.22, 34.39], [1.52, 11.82, 32.85], [2.46, 10.22, 31.31], [0.63, 0.62, 52.95], [1.57, 15.03, 51.41], [0.63, 0.62, 49.86], [1.57, 15.03, 46.81], [0.62, 0.62, 45.26], [1.57, 15.03, 43.72], [0.62, 0.62, 40.62], [1.56, 15.03, 39.08], [0.62, 0.62, 37.54], [5.3, 15.02, 34.39], [4.36, 0.62, 32.85], [5.31, 15.04, 31.31], [3.45, 15.03, 52.95], [4.4, 13.43, 51.41], [3.45, 15.03, 49.86], [4.4, 13.43, 46.81], [3.45, 15.03, 45.26], [4.4, 13.43, 43.72], [3.44, 15.03, 40.62], [4.39, 13.43, 39.08], [3.44, 15.03, 37.54], [2.48, 13.42, 34.39], [1.53, 15.03, 32.86], [2.46, 13.42, 31.31], [0.63, 3.82, 52.95], [1.57, 2.22, 51.41], [0.63, 3.82, 49.86], [1.57, 2.22, 46.81], [0.62, 3.82, 45.26], [1.57, 2.22, 43.72], [0.62, 3.82, 40.62], [1.56, 2.22, 39.08], [0.62, 3.82, 37.54], [5.31, 2.21, 34.4], [4.36, 3.82, 32.85], [5.32, 2.22, 31.32], [3.45, 2.22, 52.95], [4.4, 0.62, 51.41], [3.45, 2.22, 49.86], [4.4, 0.62, 46.81], [3.45, 2.22, 45.26], [4.4, 0.62, 43.72], [3.44, 2.22, 40.62], [4.39, 0.62, 39.08], [3.44, 2.22, 37.54], [2.48, 0.61, 34.4], [1.54, 2.22, 32.86], [2.48, 0.61, 31.31], [0.63, 7.02, 52.95], [1.57, 5.42, 51.41], [0.63, 7.02, 49.86], [1.57, 5.42, 46.81], [0.62, 7.02, 45.26], [1.57, 5.42, 43.72], [0.62, 7.02, 40.62], [1.56, 5.42, 39.08], [0.62, 7.02, 37.54], [5.3, 5.42, 34.39], [4.35, 7.02, 32.84], [5.32, 5.41, 31.32], [3.45, 5.42, 52.95], [4.4, 3.82, 51.41], [3.45, 5.42, 49.86], [4.4, 3.82, 46.81], [3.45, 5.42, 45.26], [4.4, 3.82, 43.72], [3.44, 5.42, 40.62], [4.39, 3.82, 39.08], [3.44, 5.42, 37.54], [2.49, 3.82, 34.4], [1.54, 5.42, 32.86], [2.48, 3.82, 31.31], [3.45, 8.62, 52.95], [4.4, 7.02, 51.41], [3.45, 8.63, 49.86], [4.4, 7.02, 46.81], [3.45, 8.62, 45.26], [4.4, 7.02, 43.72], [3.44, 8.62, 40.62], [4.39, 7.02, 39.08], [3.44, 8.62, 37.54], [2.48, 7.02, 34.39], [1.53, 8.62, 32.85], [2.47, 7.02, 31.31]], "largest_force_eV_per_A": 0.015}, "notes_on_the_results": {"warnings": ["The joined cell has rearranged, moving an atom of S in WS₂ by 1.9 Å, and another search could end elsewhere.", "Alone, the slab of WS₂ has rearranged, moving an atom of S by 1.8 Å, much as in the joined cell. Its bare levels are that slab's, and the work is measured against it."]}, "run_times": ["structure search with the learned potential PET-MAD and D3 (208 atoms): 340 s on 16 vCPUs (AMD EPYC).", "r²SCAN+rVV10 potentials and edges of a bulk crystal in our DFT code, 2 runs (4 to 6 atoms): 7 s each on 16 vCPUs (AMD EPYC, Intel Xeon).", "HSE06 band edges of a bulk crystal in our DFT code, 2 runs (4 to 6 atoms): 9 to 10 s each on 16 vCPUs (AMD EPYC).", "r²SCAN+rVV10 relaxation of a slab in our DFT code, 3 runs (88 to 208 atoms): 103 to 2,380 s each on 16 vCPUs (AMD EPYC, Intel Xeon).", "r²SCAN+rVV10 single point of a slab in our DFT code, 3 runs (88 to 208 atoms): 46 to 272 s each on 16 vCPUs (AMD EPYC, Intel Xeon)."]}